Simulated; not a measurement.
{"property": "nucleation of a metal on a surface: a small cluster, flat against heaped", "metal": "Pd", "atoms": 2, "substrate": "β-Si₃N₄(10-10) with 4.5 NH₂ and 4.5 NH per nm²", "series": ["Pd clusters on β-Si₃N₄(10-10) with 4.5 NH₂ and 4.5 NH per nm², by the number of atoms", "Clusters of 2 atoms on β-Si₃N₄(10-10) with 4.5 NH₂ and 4.5 NH per nm², by the metal", "Clusters of 2 Pd atoms, by the substrate"], "slab": "The slab was cut from the bulk crystal, with six planes of Si. Its lowest layers are held at the bulk's places, and their cut bonds are capped with H. Its top was annealed with the learned potential PET-MAD-S 1.6, and r²SCAN+rVV10 then chose among several forms. Its cell has 120 atoms.", "method": "Plane-wave PAW DFT, with a dipole correction, a 2×2 k-mesh and 0.03 eV of Gaussian smearing, from which the energies are extrapolated to none. r²SCAN+rVV10 (cutoff 510 eV) chose the structures. PBEsol (510 eV) and rev-vdW-DF2 (510 eV) relaxed those again wherever they give a value, with no wider search. All are on r²SCAN+rVV10's lattice. HSE06+D3(BJ) (510 eV) gives single points on r²SCAN+rVV10's structures. In the DFT code each final energy had a search for lower electronic states with collinear spins, which doesn't try every magnetic order. There is no spin–orbit, zero-point or thermal term, and no vibrations were calculated. The free atom is in each method's lowest state, which needn't be the real atom's.", "search": "The learned potentials PET-MAD-S v1.6.0 and PET-OMat-S v1.0.0 (with D3) and a third one relaxed 406 random, grown and altered starts, some of them as deep as the lone adatom, and any that split or came within 4.3 Å of its periodic image was dropped. r²SCAN+rVV10 at 450 eV on a 1×1 k-mesh shifted off Γ began to relax 25 of their low structures, and went on with 9, of which 3 had the full settings. A potential also chose some of the relaxations' steps, but every structure here ends on DFT's own forces (at most 0.06 eV/Å, or 0.08 in the other relaxed methods).", "definitions": "A cluster is heaped if an atom sits on top of others, or stands over 1.2 Å above one and clearly further from the slab, so an upright one counts. Any other is called flat, and can be tilted, puckered or even three-dimensional. Either may be a saddle. One under which a bond of the slab has parted counts apart, as reacted. Reactions, alloying and defects weren't searched for. But for their difference, the energies are of the lower of flat and heaped, and a positive binding is a gain.", "known_errors": "This method missed our own marks against measurements. In r²SCAN+rVV10, dimers' binding on metals had a median error of 47% (0.09 eV; always guessing the measured median gives 34%), too strong in 6 of 14, with the right sign in 10 of 11 changes over 0.1 eV. Lone atoms' binding, nearly all on metals, had a median error of 26% (0.53 eV; always guessing the measured median gives 15%), too strong in 21 of 26, with the right sign in 48 of 62 changes over 0.1 eV. Whether the flat cluster of six is the lower gave the observed wetting in 50 of 59 pairs, and wrongly said 'wets' in 9 and 'does not wet' in 0, while guessing that metals alone are wetted gets 50. No nitride, silica or passivated face was among these. A search of twice the effort from another seed, on 25 random pairs of this sort, ended over 0.1 eV lower for 8 of 129 structures and as much higher for 1 (by at most 1.2 eV, or 11% of that one's binding against free atoms). It found 6 forms that the first hadn't, and missed 3. With a denser mesh (and a metal one layer thicker) or a wider sheet, the binding per atom of 12 clusters of four against free atoms moved by at most 0.09 eV (2%). Heaped less flat moved by at most 0.11 eV (10% of its mean size), but for one case whose new search missed the lowest heap, by 2.0 eV.", "doubts": ["Bulk Pd is magnetic in r²SCAN+rVV10, which the real metal isn't.", "Some of these results are doubtful; see the notes after them."], "energies_eV": {"heaped less flat, for the whole cluster (positive if flat is lower)": {"r²SCAN+rVV10": 0.41, "PBEsol": 0.43, "rev-vdW-DF2": 0.34, "HSE06+D3(BJ)": 0.4}, "binding per atom, against lone adatoms": {"r²SCAN+rVV10": 0.25, "PBEsol": 0.16, "rev-vdW-DF2": 0.23, "HSE06+D3(BJ)": 0.14}, "binding of the last atom, against a lone adatom": {"r²SCAN+rVV10": 0.51, "PBEsol": 0.32, "rev-vdW-DF2": 0.46, "HSE06+D3(BJ)": 0.27}, "energy per atom over the bulk metal": {"r²SCAN+rVV10": 2.31, "PBEsol": 2.2, "rev-vdW-DF2": 2.12}, "binding per atom, against free atoms": {"r²SCAN+rVV10": 2.13, "PBEsol": 2.24, "rev-vdW-DF2": 1.9, "HSE06+D3(BJ)": 1.73}}, "agreement_on_the_sign": {"heaped less flat, for the whole cluster (positive if flat is lower)": "all 4 methods agree", "binding per atom, against lone adatoms": "all 4 methods agree"}, "structures_in_r²SCAN+rVV10": {"surface_cell_ang": [[11.56, 0.0], [-1.57, 11.45]], "flat": {"shape": "a line", "raised_atoms": 0, "distances_between_neighbours_ang": [2.68], "each_atom's_nearest_in_the_slab_ang": ["N 2.16, H 2.18, N 2.32, H 2.45", "N 2.20, H 2.50"], "heights_over_the_clean_slab's_highest_atom_but_H_ang": [-0.48, 0.16], "largest_move_of_a_slab_atom_but_H_ang": 0.63, "bader_charge_e": -0.19, "atoms'_Hirshfeld_moments_muB": [0.0, 0.0], "moment_of_the_cell_muB": 0.0, "highest_filled_and_lowest_empty_level_on_the_mesh_from_the_vacuum_eV": [-3.12, -1.92], "binding_within_the_cluster_lifted_off_and_frozen_eV": 1.39, "binding_of_that_frozen_cluster_to_the_slab_eV": 2.88, "distance_to_its_periodic_image_ang": 9.7, "atoms_from_its_middle_ang": ["Pd -0.70 -1.10 -0.32", "Pd 0.70 1.10 0.32"], "nearest_slab_atoms_ang": ["N 0.61 -0.87 -2.03", "H -1.39 0.78 -1.17", "N 1.94 2.91 0.19", "N -2.60 -2.32 0.17", "H 1.32 -1.50 -1.64", "H 3.15 0.64 0.45", "H 2.82 2.73 0.65", "N -1.28 -2.99 -2.17", "H 1.47 3.68 0.65", "H -2.31 -3.18 0.62", "Si -2.84 -2.52 -1.56", "N 1.08 2.02 -2.38", "H -0.35 -3.81 0.60", "Si -0.36 -1.89 -3.11", "N -1.61 1.10 -2.13", "H -3.44 -1.95 0.61", "H -0.57 3.87 0.46", "Si 2.10 3.14 -1.56", "Si 1.59 0.42 -2.72", "N -3.48 -1.00 -2.10"]}, "heaped": {"shape": "a line", "raised_atoms": 1, "distances_between_neighbours_ang": [2.5], "each_atom's_nearest_in_the_slab_ang": ["H 2.06, N 2.18", "N 2.04"], "heights_over_the_clean_slab's_highest_atom_but_H_ang": [-0.39, 1.43], "largest_move_of_a_slab_atom_but_H_ang": 0.23, "bader_charge_e": -0.2, "atoms'_Hirshfeld_moments_muB": [0.0, 0.0], "moment_of_the_cell_muB": 0.0, "highest_filled_and_lowest_empty_level_on_the_mesh_from_the_vacuum_eV": [-3.23, -2.26], "binding_within_the_cluster_lifted_off_and_frozen_eV": 1.56, "binding_of_that_frozen_cluster_to_the_slab_eV": 2.29, "distance_to_its_periodic_image_ang": 10.1, "atoms_from_its_middle_ang": ["Pd 0.82 0.25 -0.91", "Pd -0.82 -0.25 0.91"], "nearest_slab_atoms_ang": ["N -1.62 -1.53 -0.45", "H 0.01 1.89 -1.86", "N 2.01 0.32 -2.73", "H 2.70 -0.32 -2.31", "H -2.61 -1.48 -0.22", "H -2.96 0.62 0.01", "H -1.23 -2.45 -0.21", "N 0.12 -1.79 -2.78", "N -0.24 2.30 -2.78", "Si 1.03 -0.70 -3.77", "Si -1.46 -1.35 -2.23", "H 0.90 -2.86 0.09", "N -3.73 0.23 -0.53"]}}, "states_in_HSE06+D3(BJ)": {"flat": {"moment_of_the_cell_muB": 0.0, "highest_filled_and_lowest_empty_level_on_the_mesh_from_the_vacuum_eV": [-3.6, -1.51]}, "heaped": {"moment_of_the_cell_muB": 0.0, "highest_filled_and_lowest_empty_level_on_the_mesh_from_the_vacuum_eV": [-3.58, -1.8]}, "clean slab": {"band_edges_from_the_vacuum_on_a_2x2_mesh_through_Gamma_eV": [-5.44, -0.76]}, "D3's_part_of_heaped_less_flat_which_can_jump_with_coordination_eV": 0.21}, "lone_adatom": {"binding_against_the_free_atom_eV": {"r²SCAN+rVV10": 1.88, "PBEsol": 2.08, "rev-vdW-DF2": 1.67, "HSE06+D3(BJ)": 1.59}, "in_r²SCAN+rVV10": {"each_atom's_nearest_in_the_slab_ang": ["H 2.08, N 2.22, N 2.25"], "heights_over_the_clean_slab's_highest_atom_but_H_ang": [-0.49], "largest_move_of_a_slab_atom_but_H_ang": 0.54, "bader_charge_e": -0.09, "atoms'_Hirshfeld_moments_muB": [0.0], "moment_of_the_cell_muB": 0.0, "highest_filled_and_lowest_empty_level_on_the_mesh_from_the_vacuum_eV": [-3.41, -1.18]}}, "free_atom's_unpaired_electrons": {"r²SCAN+rVV10": 0.0, "PBEsol": 0.0, "rev-vdW-DF2": 0.0, "HSE06+D3(BJ)": 0.0}, "bulk_metal_cohesive_energy_eV": {"r²SCAN+rVV10": 4.44, "PBEsol": 4.44, "rev-vdW-DF2": 4.02}, "clean_slab_in_r²SCAN+rVV10": {"band_edges_from_the_vacuum_on_a_2x2_mesh_through_Gamma_eV": [-4.8, -0.71]}, "notes_on_the_results": {"doubts": ["Under the lone adatom, a slab atom over 4.5 Å away moved by 1.4 Å, so its energy may include a change of the surface itself."]}, "run_times": ["relaxations with a learned potential, and not DFT, 6 runs (121 to 122 atoms): 1 to 22 s each on one shared H100.", "search for a cluster's structures on the learned potential PET-MAD-S v1.6.0, 2 runs (121 to 122 atoms): 345 to 991 s each on 8 vCPUs (AMD EPYC, Intel Xeon).", "search for a cluster's structures on the learned potential PET-OMat-S v1.0.0, 2 runs (121 to 122 atoms): 585 to 1,116 s each on 8 vCPUs (AMD EPYC).", "r²SCAN+rVV10 points of a first look at a cluster, in the DFT code, 16 runs (121 to 122 atoms): 11 to 20 s each on one H100.", "r²SCAN+rVV10 points of a first look at a cluster (first steps chosen on PET-MAD-S v1.6.0, corrected to them), in the DFT code, 8 runs (121 to 122 atoms): 21 to 51 s each on one H100.", "r²SCAN+rVV10 points of a first look at a cluster (first steps chosen on PET-OMat-S v1.0.0, corrected to them), in the DFT code, 8 runs (121 to 122 atoms): 19 to 27 s each on one H100.", "r²SCAN+rVV10 points that relax a cluster, in the DFT code, 6 runs (121 to 122 atoms): 10 to 17 s each on one H100.", "r²SCAN+rVV10 points that relax a cluster (first steps chosen on PET-MAD-S v1.6.0, corrected to them), in the DFT code, 4 runs (121 to 122 atoms): 15 to 25 s each on one H100.", "r²SCAN+rVV10 points that relax a cluster (first steps chosen on PET-OMat-S v1.0.0, corrected to them), in the DFT code, 3 runs (121 to 122 atoms): 20 to 26 s each on one H100.", "r²SCAN+rVV10 points that relax a cluster, with the search for lower states, in the DFT code, 3 runs (122 atoms): 27 to 28 s each on one H100.", "search for a cluster's structures at the lone adatom's depth, on the learned potential PET-MAD-S v1.6.0, 3 runs (122 atoms): 140 to 187 s each on 16 vCPUs (AMD EPYC, Intel Xeon).", "search for a cluster's structures at the lone adatom's depth, on the learned potential PET-OMat-S v1.0.0, 3 runs (122 atoms): 164 to 189 s each on 16 vCPUs (Intel Xeon).", "PBEsol points that relax a cluster, with the search for lower states, in the DFT code, 2 runs (122 atoms): 23 to 29 s each on one H100.", "rev-vdW-DF2 points that relax a cluster, with the search for lower states, in the DFT code, 2 runs (122 atoms): 21 to 28 s each on one H100.", "HSE06+D3(BJ) single point of a cluster on its slab, with the search for lower states, in the DFT code, 3 runs (121 to 122 atoms): 41 to 56 s each on one H100.", "r²SCAN+rVV10 single points of a cluster lifted off its slab, with the search for lower states, in the DFT code, 2 runs (2 atoms): 9 to 13 s each on one H100.", "r²SCAN+rVV10 relaxation of a clean slab (120 atoms): 208 s on 16 vCPUs (Intel Xeon).", "test of whether clusters break a slab's bonds, on the learned potential PET-MAD-S v1.6.0 (124 atoms): 378 s on 4 vCPUs (AMD EPYC).", "test of whether clusters break a slab's bonds, on the learned potential PET-OMat-S v1.0.0 (124 atoms): 330 s on 4 vCPUs (AMD EPYC).", "drawing of a cluster's random starts, 14 runs (121 to 126 atoms): 3 to 4 s each on 4 vCPUs (AMD EPYC).", "r²SCAN+rVV10 points that relax a cluster, with the search for lower states (first steps chosen on PET-OMat-S v1.0.0, corrected to them), in the DFT code (121 atoms): 27 s on one H100.", "r²SCAN+rVV10 points that relax a cluster, with the search for lower states (first steps chosen on PET-MAD-S v1.6.0, corrected to them), in the DFT code (121 atoms): 26 s on one H100.", "PBEsol relaxation of a clean slab, 2 runs (120 atoms): 81 to 234 s each on 16 vCPUs (Intel Xeon).", "PBEsol points that relax a cluster, with the search for lower states (first steps chosen on PET-OMat-S v1.0.0, corrected to them), in the DFT code (121 atoms): 24 s on one H100.", "rev-vdW-DF2 relaxation of a clean slab, 2 runs (120 atoms): 147 to 148 s each on 16 vCPUs (AMD EPYC, Intel Xeon).", "rev-vdW-DF2 points that relax a cluster, with the search for lower states (first steps chosen on PET-OMat-S v1.0.0, corrected to them), in the DFT code (121 atoms): 24 s on one H100.", "r²SCAN+rVV10 single point of a clean slab, with the search for lower states, in the DFT code (120 atoms): 169 s on 16 vCPUs (Intel Xeon).", "r²SCAN+rVV10 states of a free atom in the DFT code (1 atoms): 108 s on 8 vCPUs (AMD EPYC).", "r²SCAN+rVV10 relaxation of a bulk metal in the DFT code (1 atoms): 13 s on 8 vCPUs (AMD EPYC).", "r²SCAN+rVV10 single point of a clean slab, for its band edges, in the DFT code (120 atoms): 8 s on one H200.", "PBEsol single point of a clean slab, with the search for lower states, in the DFT code (120 atoms): 57 s on 16 vCPUs (AMD EPYC).", "PBEsol states of a free atom in the DFT code (1 atoms): 21 s on 8 vCPUs (AMD EPYC).", "PBEsol relaxation of a bulk metal in the DFT code (1 atoms): 9 s on 8 vCPUs (AMD EPYC).", "rev-vdW-DF2 single point of a clean slab, with the search for lower states, in the DFT code (120 atoms): 72 s on 16 vCPUs (AMD EPYC).", "rev-vdW-DF2 states of a free atom in the DFT code (1 atoms): 38 s on 8 vCPUs (AMD EPYC).", "rev-vdW-DF2 relaxation of a bulk metal in the DFT code (1 atoms): 10 s on 8 vCPUs (AMD EPYC).", "HSE06+D3(BJ) single point of a clean slab, with the search for lower states, in the DFT code (120 atoms): 41 s on one H200.", "HSE06+D3(BJ) states of a free atom in the DFT code (1 atoms): 50 s on 8 vCPUs (Intel Xeon).", "HSE06+D3(BJ) single point of a clean slab, for its band edges, in the DFT code (120 atoms): 10 s on one H200."]}